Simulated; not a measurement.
{"material": "I4/mcm Co₂B(101) on Pn-3m SiC₂N₄(110)", "family": "metals on semiconductors and insulators", "design": {"substrate": "SiC2N4", "film": "Co2B", "fit": 1}, "method": "Our DFT code. r²SCAN+rVV10 with PAW at 480 eV and a dipole correction, on two stoichiometric slabs that meet at one interface, in vacuum. A metal's slab is about 12 Å thick, and another's about 18 to 22 Å, or less in the densest crystals. The learned potential PET-MAD, with D3, thins the strained film, relaxes each slab's far face, and searches the placings of a few stored endings. It moves a magnetic metal, and some other magnets, only as a whole, and those thin as a usual metal does. For up to three pairs of endings, DFT then relaxes up to 6 Å on each side of the interface, with the rest of the film rigid, and the same atoms of each slab alone. The values are those of the pair with the highest work of separation less the cost of its two cuts, which is the potential's less what the bare slabs gain in DFT. Band edges are the unstrained bulk crystals' in HSE06, plus spin–orbit shifts from r²SCAN in VASP where an element is as heavy as Cu (in a magnet, only with Se, Br, Te or I). They are lined up by the atoms' potentials in each slab's middle, and followed to the interface along any field there. Where a metal's carriers enter r²SCAN's own bands, they are read just behind the relaxed atoms. The crystals were relaxed once beforehand in VASP's r²SCAN+rVV10, and PET-MAD ranked their faces.", "check_against_measurements": {"summary": "The barriers were compared with published measurements on 249 pairs, whatever face was measured and with a pair's two barriers related by its measured gap, and were 0.45 eV off for electrons and 0.53 for holes (root mean square), with the largest misses on wide gaps. Their differences between two substrates under one metal beat predicting none, though for electrons only narrowly without the gaps of over 5 eV, but those between two metals on one substrate didn't: they were 0.44 eV off against 0.38, though 70% of those measured at 0.2 eV or more had the right sign. The works were compared with those of 62 pairs, mostly from liquid drops on ceramics or glass and then raised by 28% (the median by which the solid metals' calculated surface energies exceed their liquids' measured surface tensions), and were 0.76 J/m² too high on average, most of all on nitrides, SiC and diamond, and their differences were worse than predicting none (1.04 against 0.54 J/m²). The dipole is unchecked. Where two metals' barriers were calculated to differ by 0.65 eV or more, the measured difference was typically a third of that, so a ranking of metals is the calculation's, and may not hold in real contacts. The 25 electron barriers that were calculated at 0.6 eV or less, with 1.5 eV or more for holes, were 0.5 eV too low on average. About a fifth of the library was added after this comparison: most of its magnets, ordered alloys and semimetals, every crystal of over 24 atoms, and those with Pr, Nd or a noble gas. Eleven electron barriers with those metals, seven of them Cr's, were then 0.77 eV off, or 0.43 without Cr on BN, which was 2.2 eV too low. Three more were stopped unfinished.", "properties": {"electron barrier": {"bar": "missed, with an error in a change of substrate of 0.63 eV, against a bar of 0.40 and 1.31 for predicting no change", "least_change_taken_as_resolved": "0.65 eV"}, "hole barrier": {"bar": "missed, with an error in a change of substrate of 0.80 eV, against a bar of 0.40 and 1.71 for predicting no change", "least_change_taken_as_resolved": "0.8 eV"}}, "failed": {"a barrier's change between two metals on one substrate": "an error of 0.44 eV, against a bar of 0.40 and 0.38 for predicting no change", "work of separation": "an error in a change of 1.04 J/m², against a bar of 0.45 and 0.54 for predicting no change"}}, "known_limit": "Against measurements of liquid metals on crystals with a gap, this method's works of separation did worse than predicting no change. They are those of ideal, clean faces, and can be many times the measured ones, above all on diamond, SiC and nitrides.", "no_result": "In the learned potential PET-MAD the two crystals' atoms mix at once, so the search found no abrupt interface.", "run_times": ["a step, with no result: 513 s on 16 vCPUs (AMD EPYC).", "HSE06 band edges of a bulk crystal in our DFT code (14 atoms): 7 s on 16 vCPUs (AMD EPYC).", "r²SCAN+rVV10 potentials and edges of a bulk crystal in our DFT code (14 atoms): 5 s on 16 vCPUs (AMD EPYC)."]}